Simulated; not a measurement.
{"formula": "Nb3O5", "space_group": "Cc", "property": "orbital make-up of the electronic states", "method": {"name": "r²SCAN, with Löwdin's projections of the states", "program": "our DFT code", "known_error": "In our tests on 61 crystals, our DFT code and VASP agreed within 0.05 eV on a centre and 1 point on a share nine times in ten, but another choice of orbitals often changes a share by 10 to 60% of itself, and typically moves a centre by 0.1 eV, or by 0.3 for an early metal's d and 0.7 for a metal's p."}, "notes": ["Our DFT code projects the states on free atoms' orbitals, made orthogonal by Löwdin's method, and our own script averages over energy, so counts and shares are approximate.", "A shell's centre is the mean energy of the middle 80% of its filled states, over all its element's atoms, and its marks are the means around their 10% and 90% points. Its count includes its share of the bonds, so a formally empty shell has one too.", "What a shell has below the lowest energy that is counted, as in the 2s bands of N, O and F, is left out, so its count can be short.", "Energies are from the valence-band top, and states are counted down to −12 eV. A shell may have gaps between its marks, so its centre is a mean and needn't be a level. Weight in a distant band can pull a mark far out, and the centre too.", "The shares of the highest filled and the lowest empty state are means over any states that are degenerate with them. Those within 0.3 eV can differ, since a flatter band nearby can outweigh that state.", "The rest of the states lies in shells that aren't named, such as most elements' outer s, or in no orbital, as between the atoms. Most metals' empty p shells aren't projected on, so their neighbours' counts and shares take in part of that weight.", "The remaining notes are on the crystal's structure and ground state.", "r²SCAN can choose the wrong magnetic order, or give one to a crystal that really has none."], "caution": "The crystal's structure or ground state is in some doubt; see the notes after the results.", "structure": {"cell": {"a": 10.638, "b": 5.107, "c": 7.794, "beta": 116.32}, "sites": [["Nb", "4a", 0, 0.0205, 0], ["Nb", "4a", 0.1033, 0.4645, 0.1779], ["Nb", "4a", 0.2176, 0.0091, 0.3718], ["O", "4a", 0.0056, 0.1523, 0.2572], ["O", "4a", 0.1104, 0.3185, 0.9321], ["O", "4a", 0.1991, 0.1718, 0.6224], ["O", "4a", 0.3054, 0.3452, 0.3462], ["O", "4a", 0.4191, 0.1577, 0.0308]], "relaxed_in": "r²SCAN", "starting_structure": "a guess, made by putting other elements into another crystal's structure, and relaxing or resizing it with learned potentials"}, "values": {"filled_shells": {"Nb 4d": {"electrons_per_atom": 3.1, "centre_eV": -3.99, "lower_mark_eV": -7.5, "upper_mark_eV": -0.3}, "O 2p": {"electrons_per_atom": 4.9, "centre_eV": -5.56, "lower_mark_eV": -7.4, "upper_mark_eV": -3.7}}, "shares_within_0.3_eV_of_the_valence_band_top_percent": {"Nb 4d": 79, "O 2p": 18, "the rest": 3}, "shares_within_0.3_eV_of_the_conduction_band_bottom_percent": {"Nb 4d": 80, "O 2p": 17, "the rest": 3}, "shares_of_the_highest_filled_state_percent": {"Nb 4d": 83, "O 2p": 14, "the rest": 3}, "shares_of_the_lowest_empty_state_percent": {"Nb 4d": 75, "O 2p": 22, "the rest": 3}}, "ground_state": {"method": "r²SCAN", "program": "our DFT code", "energy_above_hull_meV_per_atom": 116, "magnetic_order": "antiferromagnetic"}, "notes_on_the_results": {"notes": ["The remaining notes are on the crystal's structure and ground state.", "Another structure of this formula, one built by analogy in space group P2_1/c, lies 30 meV per atom below the crystal.", "In r²SCAN, a gap as narrow as this crystal's is often half the real one, or less."]}, "run_times": {"this_property": ["Our DFT code, r²SCAN single point with density of states (32 atoms, 72 k-points, 528-point k-mesh for the density of states, spin-polarised): 5.4 min on 16 vCPUs (AMD EPYC)."]}}